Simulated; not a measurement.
{"material": "amorphous Al₅₁Si₄₉ oxynitride with 39% N", "family": "silicate, aluminate and oxynitride glasses", "design": {"Al": 51, "Mg": 0, "Sr": 0, "La": 0, "Y": 0, "Sc": 0, "Ta": 0, "Ti": 0, "nitrogen": 39}, "nominal_atomic_percent": {"Al": 20.73, "Si": 19.92, "O": 36.21, "N": 23.15}, "method": "One small cell of this glass, which a learned potential quenched from the melt. r²SCAN in the DFT code relaxed the atoms without spin, in a cell whose volume the potential had set, and HSE06 was run on the result. A gap lies between a cell's highest filled and lowest empty levels at Γ, so tail and defect states count. The formation energy is from the elements' crystals and O₂ and N₂ molecules, with no correction. The quench is many orders of magnitude faster than any real melt's, and the glass has no hydrogen or pores, so a deposited film may be denser or lighter. This composition may crystallise, unmix or lose nitrogen when it is really melted.", "check_against_measurements": "None of these values has been checked against measurements.", "atoms_in_the_cell": {"Al": 17, "N": 19, "O": 29, "Si": 16}, "shows_crystalline_order": false, "formation_energy_ev_per_atom": -2.198, "r2scan_gap_ev": 3.216, "hse06_gap_ev": 4.116, "relaxation": {"converged": true, "steps": 5, "energy_change_ev": -0.11, "largest_force_left_ev_per_angstrom": 0.026}, "structure_from_the_learned_potential": {"cubic_cell_side_angstrom": 9.865, "positions_angstrom": {"Al": [[6.599, 3.814, 2.158], [4.925, 4.592, 9.585], [2.41, 3.274, 3.39], [3.428, 8.835, 3.511], [1.995, 2.367, 0.553], [0.617, 8.03, 5.261], [7.191, 5.811, 7.037], [8.346, 9.29, 3.55], [7.344, 9.168, 6.073], [2.214, 5.691, 0.448], [5.554, 1.447, 4.601], [9.833, 2.32, 4.195], [0.303, 5.534, 3.294], [1.478, 4.481, 8.038], [7.362, 6.692, 2.479], [0.101, 7.489, 8.47], [4.355, 5.82, 2.783]], "N": [[5.017, 0.84, 8.299], [1.769, 6.269, 8.626], [3.417, 6.703, 6.199], [7.655, 0.748, 0.561], [7.086, 8.529, 2.439], [0.5, 8.542, 0.209], [5.483, 3.282, 0.785], [2.797, 1.376, 6.703], [3.66, 8.637, 8.089], [4.049, 0.514, 4.201], [0.406, 1.599, 0.969], [6.09, 8.314, 9.642], [7.413, 2.343, 7.961], [5.169, 2.567, 6.027], [1.028, 8.115, 7.024], [3.242, 4.831, 3.844], [2.301, 0.931, 9.371], [2.438, 4.165, 6.434], [8.2, 6.977, 8.086]], "O": [[6.054, 5.417, 2.725], [9.175, 2.278, 5.759], [9.53, 0.626, 8.422], [3.172, 2.43, 1.961], [6.021, 5.697, 8.64], [5.691, 2.487, 3.132], [2.06, 3.987, 9.746], [2.001, 9.123, 4.755], [7.641, 6.217, 0.82], [8.753, 8.578, 5.211], [6.127, 6.158, 5.694], [5.663, 8.432, 6.459], [8.193, 3.211, 1.916], [6.954, 0.406, 4.796], [3.92, 5.674, 0.964], [1.727, 1.873, 4.32], [0.091, 8.422, 3.035], [2.578, 8.369, 2.085], [8.931, 1.128, 3.169], [5.13, 0.477, 1.467], [0.659, 3.78, 3.323], [8.578, 6.02, 3.456], [1.114, 6.272, 1.768], [4.46, 3.423, 8.176], [7.934, 4.449, 6.404], [9.851, 3.644, 7.99], [1.167, 6.267, 4.754], [4.494, 7.404, 3.92], [7.233, 9.613, 7.763]], "Si": [[4.835, 2.066, 1.726], [2.507, 7.478, 7.508], [8.663, 3.175, 7.009], [2.589, 5.462, 5.303], [6.487, 9.4, 1.126], [5.412, 9.03, 8.184], [2.665, 0.75, 5.118], [5.725, 2.264, 7.634], [8.725, 1.723, 1.578], [3.298, 0.478, 8.128], [4.92, 7.171, 5.575], [7.965, 0.894, 8.721], [1.012, 8.028, 1.751], [0.72, 0.343, 9.666], [3.608, 2.96, 6.667], [7.067, 6.882, 9.362]]}}, "structure_relaxed_by_dft": {"cubic_cell_side_angstrom": 9.865, "positions_angstrom": {"Al": [[6.613, 3.822, 2.17], [4.93, 4.577, 9.579], [2.435, 3.268, 3.405], [3.429, 8.858, 3.51], [1.987, 2.353, 0.569], [0.615, 8.039, 5.258], [7.168, 5.801, 7.002], [8.326, 9.28, 3.572], [7.362, 9.143, 6.111], [2.22, 5.694, 0.449], [5.578, 1.445, 4.616], [9.84, 2.32, 4.18], [0.319, 5.541, 3.282], [1.452, 4.485, 8.05], [7.384, 6.686, 2.445], [0.076, 7.491, 8.467], [4.371, 5.824, 2.794]], "N": [[5.015, 0.846, 8.294], [1.776, 6.272, 8.626], [3.404, 6.728, 6.2], [7.664, 0.734, 0.565], [7.091, 8.518, 2.431], [0.485, 8.539, 0.21], [5.52, 3.288, 0.788], [2.805, 1.398, 6.717], [3.632, 8.663, 8.083], [4.067, 0.511, 4.251], [0.396, 1.591, 0.986], [6.08, 8.297, 9.629], [7.412, 2.344, 7.949], [5.183, 2.596, 6.026], [1.011, 8.118, 7.024], [3.278, 4.819, 3.866], [2.296, 0.93, 9.375], [2.434, 4.185, 6.444], [8.186, 6.946, 8.059]], "O": [[6.066, 5.426, 2.717], [9.184, 2.303, 5.742], [9.538, 0.659, 8.435], [3.194, 2.436, 1.968], [5.998, 5.691, 8.615], [5.718, 2.468, 3.126], [2.046, 3.981, 9.756], [1.998, 9.131, 4.756], [7.638, 6.213, 0.786], [8.742, 8.546, 5.207], [6.106, 6.165, 5.656], [5.659, 8.43, 6.49], [8.202, 3.208, 1.938], [6.955, 0.369, 4.822], [3.921, 5.657, 0.975], [1.741, 1.868, 4.321], [0.087, 8.41, 3.044], [2.569, 8.377, 2.097], [8.901, 1.119, 3.175], [5.124, 0.473, 1.456], [0.697, 3.788, 3.322], [8.58, 5.972, 3.423], [1.111, 6.286, 1.759], [4.449, 3.411, 8.171], [7.905, 4.438, 6.357], [9.825, 3.669, 7.974], [1.174, 6.262, 4.752], [4.491, 7.417, 3.919], [7.25, 9.615, 7.785]], "Si": [[4.865, 2.066, 1.722], [2.501, 7.49, 7.517], [8.646, 3.189, 6.989], [2.6, 5.472, 5.306], [6.484, 9.382, 1.109], [5.388, 9.032, 8.179], [2.665, 0.741, 5.148], [5.733, 2.265, 7.626], [8.713, 1.718, 1.587], [3.298, 0.493, 8.13], [4.905, 7.187, 5.58], [7.968, 0.902, 8.729], [1.009, 8.039, 1.757], [0.718, 0.342, 9.68], [3.617, 2.985, 6.665], [7.053, 6.867, 9.329]]}}, "run_times": ["a learned potential's quench at 7 K/ps in LAMMPS, 4 melts to a run, 4 runs (401 atoms): 5,328 to 5,451 s each on 4 vCPUs (AMD EPYC).", "a learned potential's quench of 6 small cells in LAMMPS (81 atoms): 319 s on 4 vCPUs (AMD EPYC).", "r²SCAN relaxation, 6 runs (79 to 81 atoms): 11 to 46 s each on 16 vCPUs (AMD EPYC, Intel Xeon).", "r²SCAN single point, 6 runs (79 to 81 atoms): 6 to 19 s each on 16 vCPUs (AMD EPYC, Intel Xeon).", "HSE06 single point, 6 runs (79 to 81 atoms): 14 to 36 s each on 16 vCPUs (AMD EPYC, Intel Xeon)."]}